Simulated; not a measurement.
{"subject": "Diffusion of S in place of Si, with one Si vacancy, along the coincidence interface of tetragonal MoSi2(110) with β-Si3N4(0001)", "series": ["Vacancies, alone or with a guest, diffusing along the coincidence interface of tetragonal MoSi2(110) with β-Si3N4(0001), in which the moving element changes", "Diffusion of S in place of Si, with one Si vacancy, along interfaces of MoSi2 (C11b), in which the liner or cap changes"], "method": "Plane-wave PAW r²SCAN, at a cutoff of 510 eV, with no spin–orbit coupling, zero-point energy, tunnelling or entropy. The periodic cell has 110 sites and one defect, 7.8 Å from its images. Its size is fixed, as are the atoms at its second interface, 13.6 Å away through the MoSi2 and 12.1 Å on the other side. The perfect crystal's cell has 81 sites, and meshes that are about as dense. The perfect crystal's lowest form was also relaxed in r²SCAN in a cell of 432 sites. That changes its lowest energy by -0.21 eV in r²SCAN, -0.15 eV in PBEsol and -0.17 eV in RPBE, and the segregation energies count from there. The perfect crystal's barriers are still the smaller cell's. A learned potential proposed the defect's forms and the hops between them, some of several atoms at once, from 4.5 Å into the MoSi2, where heights are negative, to 1.0 Å beyond the interface. Any Si site of the Si3N4 in that zone counted as the wire's do. The guest wasn't tried on the other sites of the Si3N4 or inside that, where it may lie lower. An optimiser of ours then relaxed on r²SCAN's forces the forms that might be lowest, and the forms and saddles of the lowest routes, aiming at 0.03 eV/Å, on 6 k-points and with a Gaussian smearing of 0.25 eV. Those runs had no spin. For some lesser hop it found only a path that stays under the route's top, and no saddle. Hops in which atoms pass from site to site in a ring round the cell, or that take an antisite about half its width from the rest of the defect, were left out. Each relaxed hop was traced from end to end, in steps that move no atom by more than about 1 Å, so a short one may have no points but its ends and its top. No frequencies were calculated. Each energy is a single point on 42 k-points, with a search for lower electronic states, extrapolated from a smearing of 0.15 eV. There the program solves a few k-points and interpolates to the rest, and the search's trials take a coarser mesh. The other methods are such single points on r²SCAN's deciding structures, on 42 k-points, scaled to their own volume of MoSi2: PBEsol (480 eV, lengths × 0.9978) and RPBE (480 eV, lengths × 1.0101). Lengths, charges and moments are r²SCAN's. A route is a chain of hops that carries S on without end, at least partly along the named direction, and its migration barrier is its highest point over that defect's lowest form. A guest and its vacancy or extra atom travel together, within about half the cell's width, so routes on which they part are left out. Of the host's atoms only Si was sent from site to site, so forms and routes with antisites weren't sought, though any that turned up count. They could raise or lower the barrier. Each migration barrier counts from the lowest state in its own cell, so where the interface binds the mover it can have a higher one than the crystal and still carry more.", "known_errors": "In random cases without a gap, a second search, twice as hard and on another potential, changed the easiest direction's value by 0.03 eV on average (2% of the mean value), and by over 0.1 eV in 4 of 32, and the other direction's by 0.02 eV on average (1% of the mean value), and by over 0.1 eV in 3 of 32. In tests, mostly of metals' grain boundaries, a new search in a cell of about twice the area changed the easiest direction's value by 0.15 eV on average (8% of the mean value), and by over 0.1 eV in 7 of 12, and the other direction's by 0.13 eV on average (6% of the mean value), and by over 0.1 eV in 3 of 11. One ordered boundary or interface at 0 K isn't a real one, which is more disordered and has many routes. In MoSi2 and WSi2 a defect's energy can converge slowly with the cell's size. So a weak binding's sign may differ at a lower coverage. ", "lab_check": "This sort missed its lab check, of activation energies along wires' interfaces. Differences between liners or caps were off by 0.39 eV, or 128% of their measured size. Real liners and caps are often amorphous, and ours are crystals.", "clean_interface": {"method": "r²SCAN", "surface_cells_of_wire_and_partner": [3, 1], "angle_between_their_shortest_lattice_vectors_deg": 29.9, "wire_strain_percent": 0, "partner_principal_strains_percent": [3.1, 2.8], "wire_thickness_A": 13.6, "partner_thickness_A": 12.1, "wire_atoms_in_a_full_layer": 9, "wire_atoms_added_at_the_interface": 0, "wires_outer_layers": [{"atoms": 9, "spacing_from_the_partners_first_layer_A": 2.05}], "pairs_across_the_interface": {"Mo-N": {"shortest_A": 2.8}, "Mo-Si": {"shortest_A": 2.46, "within_3.18_A": {"pairs_per_nm2": 5.6, "mean_A": 2.51}}, "Si-N": {"shortest_A": 1.77, "within_2.18_A": {"pairs_per_nm2": 7.5, "mean_A": 1.89}}, "Si-Si": {"shortest_A": 2.51, "within_2.66_A": {"pairs_per_nm2": 7.5, "mean_A": 2.57}}}, "work_of_parting_one_layer_within_the_wire_J_m2": 3.57, "found_by": "learned potentials' searches over translations and the number of the wire's formula units, with the lowest forms relaxed in r²SCAN. The orientation and termination were chosen, and the interface was kept sharp."}, "in_the_perfect_crystal": [{"defect": "S in place of Si, with one Si vacancy", "searched": {"PET-MAD": {"starts": 42, "forms": 12, "paths": 19}, "r²SCAN": {"forms": 3, "paths": 2, "further_tops_looked_at": 1}}, "forms": [{"form": "A", "S": {"neighbours_A": {"Mo": [2.46, 2.46, 2.47, 2.47]}, "next_atom_beyond_those_A": 2.86, "Voronoi_volume_A3": 15.5, "from_the_nearest_Si_site_A": 0.34, "Bader_charge_e": -0.9}, "emptiest_Si_site_before_it_was_emptied": {"neighbours_A": {"Si": [2.58, 2.63, 2.63, 2.63, 2.63, 3.2, 3.2, 3.2, 3.2], "Mo": [2.6, 2.6, 2.6, 2.6, 2.62]}, "next_atom_beyond_those_A": 4.11, "Voronoi_volume_A3": 13.4}, "nearest_atom_to_that_site_now_A": 2.23, "S_to_that_A": 2.23, "over_the_lowest_form_eV": {"r²SCAN": 0.0}}, {"form": "B", "S": {"neighbours_A": {"Mo": [2.45, 2.56, 2.56, 2.63, 2.71], "Si": [2.66, 2.67, 2.67, 2.82, 3.07, 3.07]}, "next_atom_beyond_those_A": 3.33, "Voronoi_volume_A3": 15.0, "from_the_nearest_Si_site_A": 0.15, "Bader_charge_e": -0.87}, "emptiest_Si_site_before_it_was_emptied": {"neighbours_A": {"Si": [2.58, 2.63, 2.63, 2.63, 2.63, 3.2, 3.2, 3.2, 3.2], "Mo": [2.6, 2.6, 2.6, 2.6, 2.62]}, "next_atom_beyond_those_A": 4.11, "Voronoi_volume_A3": 13.4}, "nearest_atom_to_that_site_now_A": 2.43, "S_to_that_A": 2.5, "over_the_lowest_form_eV": {"r²SCAN": 0.4}}, {"form": "C", "S": {"neighbours_A": {"Mo": [2.51, 2.51, 2.55, 2.55, 2.68], "Si": [2.6, 2.69, 2.69, 2.76, 2.76]}, "next_atom_beyond_those_A": 3.22, "Voronoi_volume_A3": 13.7, "from_the_nearest_Si_site_A": 0.09, "Bader_charge_e": -0.92}, "emptiest_Si_site_before_it_was_emptied": {"neighbours_A": {"Si": [2.58, 2.63, 2.63, 2.63, 2.63, 3.2, 3.2, 3.2, 3.2], "Mo": [2.6, 2.6, 2.6, 2.6, 2.62]}, "next_atom_beyond_those_A": 4.11, "Voronoi_volume_A3": 13.4}, "nearest_atom_to_that_site_now_A": 2.45, "S_to_that_A": 3.15, "over_the_lowest_form_eV": {"r²SCAN": 0.49}}], "main_hops": [{"hop": 1, "between_forms": ["B", "B"], "atoms_that_move_A": [["S", 2.37]], "S_at_the_top": {"neighbours_A": {"Mo": [2.32, 2.37, 2.62], "Si": [2.38, 2.49]}, "next_atom_beyond_those_A": 2.94, "Voronoi_volume_A3": 16.4, "Bader_charge_e": -0.92}, "top_over_its_two_ends_eV": {"r²SCAN": [0.71, 0.71]}, "top_over_the_lowest_form_eV": {"r²SCAN": 1.1}}, {"hop": 2, "between_forms": ["B", "C"], "atoms_that_move_A": [["Si", 2.46]], "Si_at_the_top": {"neighbours_A": {"Si": [2.36, 2.39], "Mo": [2.38, 2.39]}, "next_atom_beyond_those_A": 2.88, "Voronoi_volume_A3": 16.5, "Bader_charge_e": 0.03}, "top_over_its_two_ends_eV": {"r²SCAN": [0.75, 0.66]}, "top_over_the_lowest_form_eV": {"r²SCAN": 1.15}}], "lowest_route_in_any_direction": {"hops_in_a_repeat": 10, "repeat_A": 4.53, "highest_hop": 2, "migration_barrier_eV": {"r²SCAN": 1.15, "PBEsol": 1.12, "RPBE": 1.05}}}], "at_the_interface": [{"defect": "S in place of Si, with one Si vacancy", "searched": {"PET-MAD": {"starts": 164, "forms": 185, "paths": 822}, "r²SCAN": {"forms": 44, "paths": 26, "further_tops_looked_at": 78}}, "forms": [{"form": "A", "S": {"height_A": -1.17, "neighbours_A": {"Mo": [2.4, 2.4, 2.54, 2.56], "Si": [2.71]}, "next_atom_beyond_those_A": 3.25, "Voronoi_volume_A3": 18.1, "from_the_nearest_Si_site_A": 0.37, "Bader_charge_e": -0.91}, "emptiest_Si_site_before_it_was_emptied": {"height_A": -1.25, "neighbours_A": {"Si": [2.49, 2.5, 2.58, 2.73], "Mo": [2.53, 2.59, 2.65, 2.65]}, "next_atom_beyond_those_A": 3.05, "Voronoi_volume_A3": 15.3}, "nearest_atom_to_that_site_now_A": 1.69, "S_to_that_A": 4.38, "host_atoms_well_off_their_sites": 2, "over_the_lowest_form_eV": {"r²SCAN": 0.0}}, {"form": "B", "S": {"height_A": -3.46, "neighbours_A": {"Mo": [2.33, 2.44, 2.53, 2.54, 2.6], "Si": [2.7, 2.79, 2.81, 2.9]}, "next_atom_beyond_those_A": 3.13, "Voronoi_volume_A3": 14.2, "from_the_nearest_Si_site_A": 0.19, "Bader_charge_e": -0.95}, "emptiest_Si_site_before_it_was_emptied": {"height_A": -3.42, "neighbours_A": {"Mo": [2.47, 2.6, 2.61, 2.61, 2.63], "Si": [2.53, 2.57, 2.62, 2.62, 2.62]}, "next_atom_beyond_those_A": 3.16, "Voronoi_volume_A3": 13.1}, "nearest_atom_to_that_site_now_A": 2.26, "S_to_that_A": 2.44, "over_the_lowest_form_eV": {"r²SCAN": 1.57}}, {"form": "C", "S": {"height_A": -3.43, "neighbours_A": {"Mo": [2.36, 2.48, 2.5, 2.54, 2.65], "Si": [2.71, 2.78, 2.8, 2.82]}, "next_atom_beyond_those_A": 3.22, "Voronoi_volume_A3": 14.6, "from_the_nearest_Si_site_A": 0.26, "Bader_charge_e": -0.97}, "emptiest_Si_site_before_it_was_emptied": {"height_A": -3.42, "neighbours_A": {"Mo": [2.48, 2.59, 2.59, 2.62, 2.63], "Si": [2.58, 2.62, 2.62, 2.64, 2.77, 3.14, 3.17, 3.17, 3.2]}, "next_atom_beyond_those_A": 4.09, "Voronoi_volume_A3": 13.4}, "nearest_atom_to_that_site_now_A": 2.29, "S_to_that_A": 2.38, "over_the_lowest_form_eV": {"r²SCAN": 1.74}}], "main_hops": [{"hop": 1, "between_forms": ["C", "B"], "atoms_that_move_A": [["S", 2.21]], "S_at_the_top": {"height_A": -3.48, "neighbours_A": {"Mo": [2.18, 2.28, 2.35, 2.39]}, "next_atom_beyond_those_A": 3.16, "Voronoi_volume_A3": 16.3, "Bader_charge_e": -0.9}, "top_over_its_two_ends_eV": {"r²SCAN": [1.01, 1.17]}, "top_over_the_lowest_form_eV": {"r²SCAN": 2.75}}], "lowest_route_along_[-111]": {"hops_in_a_repeat": 24, "repeat_A": {"[-111]": 6.76, "the normal to [-111]": 3.92}, "highest_hop": 1, "migration_barrier_eV": {"r²SCAN": 2.75, "PBEsol": 2.47, "RPBE": 2.51}}, "lowest_route_along_the_normal_to_[-111]": {"hops_in_a_repeat": 24, "repeat_A": {"[-111]": 6.76, "the normal to [-111]": 3.92}, "highest_hop": 1, "migration_barrier_eV": {"r²SCAN": 2.75, "PBEsol": 2.47, "RPBE": 2.51}}}], "result": {"in the perfect crystal": {"migration_barrier_eV": {"r²SCAN": 1.15, "PBEsol": 1.12, "RPBE": 1.05}}, "along [-111]": {"migration_barrier_eV": {"r²SCAN": 2.75, "PBEsol": 2.47, "RPBE": 2.51}}, "along the normal to [-111]": {"migration_barrier_eV": {"r²SCAN": 2.75, "PBEsol": 2.47, "RPBE": 2.51}}, "segregation_energy_eV_negative_if_bound": {"r²SCAN": -1.69, "PBEsol": -1.34, "RPBE": -1.52}, "easiest_top_over_the_lowest_state_in_the_perfect_crystal_eV": {"r²SCAN": 1.06, "PBEsol": 1.13, "RPBE": 0.99}, "easiest_direction_less_the_perfect_crystal_eV": {"r²SCAN": 1.6, "PBEsol": 1.35, "RPBE": 1.46}, "agreement": "The methods agree on the sign. In r²SCAN, PBEsol and RPBE the migration barrier is higher along the interface. They span 0.25 eV, or 16% of the largest.", "with_the_segregation_energy_counted": {"about": "That difference plus the segregation energy is the change in the activation energy of the flux that this defect carries, while it's dilute and in equilibrium with the perfect crystal. A strongly bound one soon fills its sites, and then gains less. Another defect may carry more.", "easiest_direction_less_the_perfect_crystal_eV": {"r²SCAN": -0.09, "PBEsol": 0.01, "RPBE": -0.06}, "agreement": "In r²SCAN and RPBE that flux has a lower activation energy along the interface. In PBEsol the difference is within 0.05 eV of zero. They span 0.10 eV, or 111% of the largest."}, "log10_rates": {"about": "The common logarithm of (kT/h) exp(−E/kT), per second, with that migration barrier as E. The prefactor is assumed, and entropies and correlation are left out, so it may be off by a few powers of ten. It's for a defect that is already there.", "at_100_C": {"easiest direction": {"r²SCAN": -24.3, "PBEsol": -20.5, "RPBE": -21.0, "spread": 3.8}, "perfect crystal": {"r²SCAN": -2.6, "PBEsol": -2.2, "RPBE": -1.3, "spread": 1.3}}, "at_400_C": {"easiest direction": {"r²SCAN": -7.4, "PBEsol": -5.3, "RPBE": -5.6, "spread": 2.1}, "perfect crystal": {"r²SCAN": 4.5, "PBEsol": 4.8, "RPBE": 5.3, "spread": 0.8}}}}, "structures": {"of": "S in place of Si, with one Si vacancy, at the interface, relaxed in r²SCAN", "cell_A": [[6.7653, 3.9183, 0.0], [-6.7868, 3.9183, 0.0], [-1.0811, -1.0037, 25.6823]], "interface_at_z_A": 12.84, "symbols": "Mo Mo Mo N N N N N N N N Si Si Si Si Si Si Si Si Si Si Si Si Mo Mo Mo Mo Mo Mo Mo Mo Mo Mo Mo Mo Mo Mo Mo N N N N N N N N N N N N N N N N N N N N N N N N Si Si Si Si Si Si Si Si Si Si Si Si Si Si Si Si Si Si Si Si Si Si Si Si Si Si Si Si Si Si Si Si Si Si Si Si Si Si Si Si Si Si Si Si Si Si S", "lowest_form_A": [[5.3, 3.44, 0.5], [-3.77, 3.5, 0.37], [0.75, 3.45, 0.59], [2.17, 3.88, 22.61], [-4.62, 2.76, 22.4], [-0.24, 2.46, 22.42], [4.63, 2.5, 22.41], [-2.33, 3.89, 23.9], [-2.3, 1.15, 23.78], [0.05, 5.4, 23.95], [2.05, 1.28, 23.81], [0.76, 0.9, 0.51], [-2.58, 1.0, 25.52], [-1.41, 4.76, 0.24], [1.74, 1.27, 25.55], [3.09, 4.74, 0.55], [0.94, 5.97, 0.06], [1.09, 5.27, 22.54], [1.5, 2.25, 22.48], [3.91, 4.12, 22.48], [-1.15, 2.48, 23.9], [-1.73, 5.63, 23.9], [-4.08, 3.58, 23.82], [-0.34, 5.38, 2.7], [-2.6, 1.47, 2.73], [1.92, 1.45, 2.72], [0.81, 3.39, 4.95], [5.33, 3.38, 4.94], [-3.7, 3.39, 4.94], [1.99, 1.41, 7.16], [-0.3, 5.32, 7.17], [-2.54, 1.4, 7.18], [-3.68, 3.31, 9.43], [0.9, 3.31, 9.39], [5.44, 3.38, 9.4], [-2.43, 1.13, 11.54], [1.84, 1.34, 11.6], [-0.19, 5.43, 11.57], [2.03, 3.98, 13.85], [-4.68, 2.88, 13.82], [-0.4, 2.6, 13.9], [4.4, 2.51, 13.93], [-2.46, 3.95, 15.19], [-2.4, 1.07, 15.33], [0.01, 5.44, 15.31], [1.81, 1.43, 15.3], [2.08, 3.93, 16.69], [-4.69, 2.89, 16.69], [-0.4, 2.5, 16.73], [-2.21, 6.41, 16.74], [-2.41, 3.92, 18.14], [-2.39, 1.03, 18.17], [0.08, 5.36, 18.17], [1.87, 1.42, 18.15], [2.13, 3.9, 19.62], [-4.66, 2.86, 19.57], [-0.35, 2.46, 19.58], [4.64, 2.47, 19.6], [-2.37, 3.89, 21.07], [-2.35, 1.03, 21.02], [0.11, 5.32, 21.07], [1.94, 1.39, 21.01], [-4.85, 2.78, 2.64], [-0.35, 0.14, 2.65], [-0.35, 2.76, 2.7], [-2.61, 4.07, 2.56], [4.18, 2.75, 2.65], [1.92, 4.07, 2.69], [3.08, 4.7, 4.91], [0.8, 6.0, 4.91], [0.84, 0.78, 4.9], [-1.44, 2.08, 4.94], [-1.44, 4.7, 4.89], [3.08, 2.08, 4.92], [4.23, 2.71, 7.2], [1.97, 4.01, 7.2], [-4.78, 2.72, 7.18], [-0.28, 0.1, 7.18], [-0.27, 2.72, 7.2], [-2.56, 4.01, 7.22], [-1.39, 4.64, 9.54], [3.16, 1.99, 9.54], [3.13, 4.62, 9.46], [0.87, 5.91, 9.33], [0.9, 0.73, 9.38], [-1.39, 2.09, 9.42], [-1.06, 3.23, 12.38], [4.18, 1.65, 12.38], [1.97, 3.96, 11.85], [-3.76, 3.05, 12.3], [0.93, 5.42, 13.82], [1.34, 2.3, 13.86], [3.84, 4.19, 13.86], [-1.41, 2.52, 15.29], [-1.75, 5.57, 15.28], [-4.22, 3.76, 15.24], [1.04, 5.37, 16.72], [1.36, 2.31, 16.73], [3.85, 4.11, 16.74], [-1.37, 2.48, 18.17], [-1.69, 5.53, 18.16], [-4.18, 3.73, 18.13], [1.08, 5.32, 19.61], [1.42, 2.28, 19.6], [3.9, 4.09, 19.61], [-1.31, 2.46, 21.04], [-1.65, 5.51, 21.02], [-4.13, 3.69, 21.0], [-0.33, -0.02, 11.67]], "top_of_the_easiest_route_A": [[5.3, 3.44, 0.5], [-3.77, 3.5, 0.37], [0.75, 3.45, 0.59], [2.17, 3.88, 22.61], [-4.62, 2.76, 22.4], [-0.24, 2.46, 22.42], [4.63, 2.5, 22.41], [-2.33, 3.89, 23.9], [-2.3, 1.15, 23.78], [0.05, 5.4, 23.95], [2.05, 1.28, 23.81], [0.76, 0.9, 0.51], [-2.58, 1.0, 25.52], [-1.41, 4.76, 0.24], [1.74, 1.27, 25.55], [3.09, 4.74, 0.55], [0.94, 5.97, 0.06], [1.09, 5.27, 22.54], [1.5, 2.25, 22.48], [3.91, 4.12, 22.48], [-1.15, 2.48, 23.9], [-1.73, 5.63, 23.9], [-4.08, 3.58, 23.82], [-0.37, 5.4, 2.7], [-2.62, 1.49, 2.73], [1.9, 1.47, 2.72], [0.77, 3.43, 4.95], [5.29, 3.43, 4.96], [-3.74, 3.43, 4.93], [1.91, 1.45, 7.09], [-0.34, 5.37, 7.19], [-2.6, 1.45, 7.16], [-3.64, 3.32, 9.38], [0.77, 3.49, 9.44], [5.26, 3.35, 9.47], [-2.51, 1.27, 11.5], [2.08, 1.4, 11.53], [-0.27, 5.36, 11.72], [2.19, 3.88, 13.85], [-4.76, 2.72, 13.98], [-0.18, 2.46, 13.96], [4.74, 2.58, 13.8], [-2.38, 3.89, 15.13], [-2.32, 1.08, 15.33], [0.04, 5.26, 15.38], [2.0, 1.36, 15.34], [2.16, 3.89, 16.69], [-4.63, 2.83, 16.73], [-0.31, 2.45, 16.73], [-2.14, 6.38, 16.68], [-2.36, 3.88, 18.12], [-2.33, 1.0, 18.16], [0.12, 5.33, 18.19], [1.93, 1.39, 18.17], [2.16, 3.88, 19.62], [-4.63, 2.84, 19.58], [-0.31, 2.44, 19.59], [4.66, 2.45, 19.57], [-2.35, 3.88, 21.06], [-2.33, 1.02, 21.02], [0.12, 5.31, 21.07], [1.96, 1.39, 21.02], [-4.88, 2.8, 2.64], [-0.38, 0.16, 2.64], [-0.38, 2.78, 2.7], [-2.63, 4.09, 2.56], [4.16, 2.77, 2.65], [1.9, 4.09, 2.69], [3.04, 4.74, 4.9], [0.75, 6.04, 4.92], [0.78, 0.81, 4.9], [-1.48, 2.12, 4.94], [-1.48, 4.74, 4.89], [3.05, 2.12, 4.91], [4.18, 2.76, 7.21], [1.91, 4.06, 7.21], [-4.85, 2.75, 7.16], [-0.34, 0.14, 7.31], [-0.33, 2.78, 7.18], [-2.6, 4.07, 7.19], [-1.44, 4.68, 9.49], [3.02, 4.72, 9.4], [0.78, 6.09, 9.52], [-1.39, 2.05, 9.36], [-0.45, 2.65, 12.22], [-2.53, 3.92, 11.62], [4.27, 2.54, 12.05], [2.0, 4.01, 11.89], [-4.74, 2.89, 12.22], [-0.17, 0.12, 11.5], [1.0, 5.23, 13.96], [1.54, 2.17, 13.88], [4.01, 4.26, 13.84], [-1.28, 2.5, 15.27], [-1.69, 5.51, 15.22], [-4.12, 3.66, 15.27], [1.1, 5.31, 16.76], [1.45, 2.26, 16.73], [3.93, 4.08, 16.72], [-1.31, 2.45, 18.15], [-1.65, 5.51, 18.13], [-4.12, 3.69, 18.15], [1.11, 5.31, 19.63], [1.45, 2.26, 19.6], [3.93, 4.07, 19.6], [-1.29, 2.45, 21.03], [-1.64, 5.51, 21.02], [-4.11, 3.68, 21.01], [1.79, 1.38, 9.36]]}, "run_times": ["search for forms and paths on the learned potential PET-MAD (109 atoms): 3,901 s on 16 vCPUs (AMD EPYC).", "r²SCAN relaxations of forms, paths and saddles in the DFT code, 23 runs (109 atoms): 14 to 355 s each on one H100.", "force constants on the learned potential PET-MAD, from which DFT's optimiser starts, 15 runs (109 atoms): 32 to 161 s each on 8 vCPUs (AMD EPYC, Intel Xeon).", "search for forms and paths on the learned potential PET-MAD, 19 runs (80 to 109 atoms): 4 to 1,527 s each on 8 vCPUs (AMD EPYC, Intel Xeon).", "r²SCAN single point, with a search for lower electronic states, in the DFT code, 13 runs (80 to 110 atoms): 231 to 1,384 s each on 8 vCPUs (AMD EPYC, AMD EPYC 9755, Intel Xeon).", "PBEsol stresses of the perfect crystal, for its lattice, in the DFT code (3 atoms): 20 s on 16 vCPUs (AMD EPYC).", "PBEsol single point, with a search for lower electronic states, in the DFT code, 9 runs (80 to 110 atoms): 78 to 390 s each on 8 vCPUs (AMD EPYC, AMD EPYC 9755, Intel Xeon).", "RPBE stresses of the perfect crystal, for its lattice, in the DFT code (3 atoms): 19 s on 16 vCPUs (AMD EPYC).", "RPBE single point, with a search for lower electronic states, in the DFT code, 9 runs (80 to 110 atoms): 89 to 384 s each on 8 vCPUs (AMD EPYC, AMD EPYC 9755, Intel Xeon).", "r²SCAN relaxations of forms, paths and saddles in the DFT code, 6 runs (80 atoms): 64 to 1,929 s each on 8 vCPUs (AMD EPYC, Intel Xeon).", "r²SCAN relaxation (80 atoms): 58 s on 8 vCPUs (AMD EPYC).", "rev-vdW-DF2 stresses of the perfect crystal, for its lattice, in the DFT code (3 atoms): 36 s on 16 vCPUs (Intel Xeon).", "rev-vdW-DF2 single point, with a search for lower electronic states, in the DFT code, 2 runs (80 to 81 atoms): 112 to 144 s each on 8 vCPUs (AMD EPYC, Intel Xeon).", "r²SCAN relaxation (431 atoms): 15 s on one H100.", "r²SCAN single point, with a search for lower electronic states, in the DFT code, 2 runs (431 to 432 atoms): 53 to 69 s each on one H100.", "PBEsol single point, with a search for lower electronic states, in the DFT code, 2 runs (431 to 432 atoms): 21 to 35 s each on one H100.", "RPBE single point, with a search for lower electronic states, in the DFT code, 2 runs (431 to 432 atoms): 21 to 32 s each on one H100.", "rev-vdW-DF2 single point, with a search for lower electronic states, in the DFT code, 2 runs (431 to 432 atoms): 26 to 34 s each on one H100."]}